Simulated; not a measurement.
{"material": "F-43m BP(110) on F-43m GaN(110)", "family": "junctions of semiconductors and insulators", "design": {"substrate": "GaN F-43m", "film": "BP", "fit": 1}, "method": "One abrupt interface between two stoichiometric slabs in vacuum, at 0 K, with the film strained to the substrate. Indices are on the axes of each space group's standard setting. Each crystal was relaxed beforehand in r²SCAN+rVV10 in VASP. The learned potential PET-MAD ranked its faces and endings, and with D3 chose the arrangement, and but for magnetic metals and some other magnets set the film's thinning and inner displacements and each slab's far face, which DFT holds as they are. r²SCAN+rVV10 in our DFT code (PAW, 480 eV, dipole correction) relaxed up to 6 Å on each side of the interface, and the same atoms of each slab alone, for up to three pairs of endings. The values are those of the pair with the highest work of separation less the cost of its two cuts, which is the potential's less what the bare slabs gain in DFT. Band edges are those of the unstrained bulk crystals in HSE06, plus any spin–orbit shift from r²SCAN in VASP, lined up by the atoms' potentials in each slab's middle, and followed to the interface along any field there.", "check_against_measurements": {"summary": "The valence offsets were compared with published measurements on 103 pairs, whatever face was measured, and the conduction offsets on 40, many of them derived from measured gaps. They were 0.91 and 0.93 eV off (root mean square). Half of the valence offsets were within 0.38 eV, but 19 missed by over 1 eV, and the worst by 3.9 eV. Sorted afterwards, those with a face that is said to be made neutral by a partly filled plane, or with a warning of a field, did no better than predicting no change, and those with a gap of over 6 eV were about 1.2 eV off. The work and the dipole are unchecked. About a fifth of the library was added after this comparison: most of its magnets, ordered alloys and semimetals, every crystal of over 24 atoms, and those with Pr, Nd or a noble gas.", "properties": {"valence offset": {"bar": "missed, with a mean error in a change of 0.92 eV, against a bar of 0.35 and 1.76 for predicting no change", "least_change_taken_as_resolved": "0.95 eV"}, "conduction offset": {"bar": "missed, with a mean error in a change of 0.70 eV, against a bar of 0.35 and 1.42 for predicting no change", "least_change_taken_as_resolved": "0.95 eV"}}}, "known_limit": "Our DFT code often warns that a k-mesh, which is shifted off Γ, lacks the crystal's symmetry. For 107 bulk crystals with that warning, the HSE06 gaps were within 0.1 eV of VASP's. Its effect on the slabs is untested.", "warnings": ["Nothing tests how far the two crystals would react in time, or whether this interface could be grown. Other faces, endings or oxygen contents can give very different values."], "substrate": {"formula": "GaN", "space_group": "F-43m", "lattice_lengths_A": [4.497, 4.497, 4.497], "face": "(110)", "cells_in_the_ending": 1, "outer_planes_before_relaxing": "GaN, GaN at 1.6 Å", "on_the_relaxed_bare_face": "each element's outermost atom lies at a depth of 0.0 Å for N and 0.2 Å for Ga", "hse06_gap_eV": 3.0, "r2scan_rvv10_gap_without_spin_orbit_coupling_eV": 2.14, "spin_orbit_coupling_included": true, "bare_ionisation_energy_eV": 6.67, "bare_electron_affinity_eV": 3.66}, "film": {"formula": "BP", "space_group": "F-43m", "lattice_lengths_A": [4.527, 4.527, 4.527], "face": "(110)", "cells_in_the_ending": 1, "outer_planes_before_relaxing": "BP, BP at 1.6 Å", "on_the_relaxed_bare_face": "each element's outermost atom lies at a depth of 0.0 Å for P and 0.5 Å for B", "note": "The lattice lengths are the unstrained crystal's, and the bare levels the strained film's.", "hse06_gap_eV": 1.95, "r2scan_rvv10_gap_without_spin_orbit_coupling_eV": 1.38, "spin_orbit_coupling_included": false, "bare_ionisation_energy_eV": 6.03, "bare_electron_affinity_eV": 4.08}, "fit": "1 cell of BP(110) on 1 of GaN(110), with [1-10] along [1-10], in 14.3 Å² and 52 atoms; the film is strained by −0.7% and −0.7% in the plane and +0.4% along its normal", "values": {"valence_offset_eV": 2.02, "conduction_offset_eV": 0.96, "work_of_separation_J_per_m2": 4.13, "shortest_distance_across_A": 1.58, "interface_dipole_eV": 1.38, "alignment": "staggered (type II), with the lower conduction edge in GaN and the higher valence edge in BP"}, "standard_errors": {}, "definitions": {"valence_offset_eV": "The film's valence edge less the substrate's.", "conduction_offset_eV": "The film's conduction edge less the substrate's.", "work_of_separation_J_per_m2": "The energy to part the interface into two relaxed slabs, with the film still strained.", "shortest_distance_across_A": "The shortest distance between an atom of the substrate and one of the film.", "interface_dipole_eV": "How far joining raises the film's levels against the substrate's, from where a common vacuum level puts them."}, "search": ["the learned potential PET-MAD, with D3's dispersion, relaxed 32 placings, and has a work of separation of 4.24 J/m² for this one", "GaN ends, before relaxing and in one cell of its face, in GaN, GaN at 1.6 Å", "BP ends, before relaxing and in one cell of its face, in BP, BP at 1.6 Å"], "other_endings": [], "bonding": "shortest distance across 1.58 Å (B–N, the film's atom first); contacts within 1.17 times their covalent radii and 0.7 Å of both atoms' shortest: B–N 7.0 per nm² at 1.58 Å, P–Ga 7.0 per nm² at 2.29 Å", "structure": {"cell_A": [[3.18, 0.0, 0.0], [0.0, 4.497, 0.0], [0.0, 0.0, 53.76]], "symbols": "Ga N Ga N Ga N Ga N Ga N Ga N Ga N Ga N Ga N Ga N Ga N Ga N B P B P B P B P B P B P B P B P B P B P B P B P B P B P", "substrate_atoms": 24, "positions_from_the_learned_potential_A": [[1.59, 2.47, 7.08], [0.0, 3.36, 6.85], [0.0, 0.02, 8.41], [1.59, 1.12, 8.45], [1.59, 2.26, 10.06], [0.0, 3.38, 10.03], [0.0, 0.0, 11.62], [1.59, 1.12, 11.62], [1.59, 2.25, 13.21], [0.0, 3.37, 13.21], [3.18, 0.0, 14.8], [1.59, 1.12, 14.8], [1.59, 2.25, 16.39], [3.18, 3.37, 16.39], [0.0, 0.0, 17.98], [1.59, 1.12, 17.98], [1.59, 2.25, 19.56], [3.18, 3.37, 19.57], [3.18, 0.01, 21.12], [1.59, 1.12, 21.17], [1.59, 2.25, 22.75], [3.18, 3.37, 22.7], [3.18, 4.48, 24.28], [1.59, 1.12, 24.39], [3.17, 4.33, 46.44], [1.58, 0.77, 46.91], [1.58, 1.84, 45.18], [3.17, 2.94, 45.15], [3.17, 4.09, 43.54], [1.58, 0.72, 43.55], [1.58, 1.84, 41.94], [3.17, 2.96, 41.94], [3.17, 4.08, 40.34], [1.58, 0.72, 40.34], [1.58, 1.84, 38.73], [3.17, 2.96, 38.73], [3.17, 4.08, 37.13], [1.58, 0.72, 37.12], [1.58, 1.84, 35.52], [3.17, 2.96, 35.52], [3.17, 4.08, 33.91], [1.58, 0.72, 33.91], [1.58, 1.84, 32.31], [3.17, 2.96, 32.31], [3.17, 4.08, 30.71], [1.58, 0.72, 30.69], [1.58, 1.84, 29.08], [3.17, 2.97, 29.12], [3.17, 4.08, 27.54], [1.59, 0.72, 27.46], [1.59, 1.84, 25.77], [3.18, 2.96, 25.98]], "relaxed_positions_A": [[1.59, 2.47, 7.08], [0.0, 3.36, 6.85], [0.0, 0.02, 8.41], [1.59, 1.12, 8.45], [1.59, 2.26, 10.06], [0.0, 3.38, 10.03], [0.0, 0.0, 11.62], [1.59, 1.12, 11.62], [1.59, 2.25, 13.21], [0.0, 3.37, 13.21], [3.18, 0.0, 14.8], [1.59, 1.12, 14.8], [1.59, 2.25, 16.39], [3.18, 3.37, 16.39], [0.0, 0.0, 17.98], [1.59, 1.12, 17.98], [1.59, 2.25, 19.57], [3.18, 3.37, 19.56], [3.18, 0.0, 21.14], [1.59, 1.12, 21.17], [1.59, 2.25, 22.77], [3.18, 3.37, 22.7], [3.18, 4.47, 24.29], [1.59, 1.11, 24.38], [3.18, 4.32, 46.47], [1.59, 0.77, 46.95], [1.59, 1.83, 45.22], [3.18, 2.94, 45.19], [3.18, 4.08, 43.58], [1.59, 0.71, 43.59], [1.59, 1.83, 41.98], [3.18, 2.96, 41.98], [3.18, 4.08, 40.38], [1.59, 0.71, 40.38], [1.59, 1.83, 38.77], [3.18, 2.96, 38.77], [3.18, 4.08, 37.16], [1.59, 0.71, 37.16], [1.59, 1.83, 35.56], [3.18, 2.96, 35.56], [3.18, 4.08, 33.95], [1.59, 0.71, 33.95], [1.59, 1.83, 32.35], [3.18, 2.96, 32.34], [3.18, 4.08, 30.75], [1.59, 0.71, 30.73], [1.59, 1.83, 29.11], [3.18, 2.96, 29.15], [3.18, 4.08, 27.57], [1.59, 0.71, 27.49], [1.59, 1.83, 25.79], [3.18, 2.96, 26.0]], "largest_force_eV_per_A": 0.036}, "run_times": ["structure search with the learned potential PET-MAD and D3 (52 atoms): 105 s on 16 vCPUs (AMD EPYC).", "r²SCAN+rVV10 potentials and edges of a bulk crystal in our DFT code, 2 runs (2 atoms): 6 s each on 16 vCPUs (AMD EPYC, Intel Xeon).", "HSE06 band edges of a bulk crystal in our DFT code, 2 runs (2 atoms): 4 to 7 s each on 16 vCPUs (AMD EPYC, Intel Xeon).", "r²SCAN+rVV10 relaxation of a slab in our DFT code, 3 runs (24 to 52 atoms): 24 to 134 s each on 16 vCPUs (AMD EPYC, Intel Xeon).", "r²SCAN+rVV10 single point of a slab in our DFT code, 3 runs (24 to 52 atoms): 11 to 32 s each on 16 vCPUs (AMD EPYC, Intel Xeon)."]}